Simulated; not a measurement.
{"series": "Adsorption of water and the alcohols, ROH, on bare C54-TiSi₂(001)", "what_changes": "the group R", "about": "These values are gathered from the members' own records, and the series may have further members that aren't given here. A pair of members is compared in the methods that have both. The methods disagree on it if two put it in opposite orders, each by more than any stated margin, and it's otherwise too close to tell if one is within that margin. Signs are counted likewise. A percentage is null where the mean size is within the margin. Agreement between methods doesn't show that they're right.", "quantities": [{"quantity": "adsorption energy, in eV", "methods_and_checks": ["Plane-wave PAW DFT, with one adsorbate in a periodic slab's cell. A learned potential proposed the poses, r²SCAN+rVV10 relaxed the best, and the other functionals took its lowest structure, which they relaxed again on metals and left as it was elsewhere, so another form may be lower in them. Each value is for the lowest structure found in which the adsorbate stays whole, counted from the clean slab and the free adsorbate, and is negative for binding. A member that reacted in every start, or in effect in its lowest structure, is missing. Reactions weren't searched for and no barrier was calculated, so a member with no remark on a lower product may be only metastable too. Members can also differ in their cell, as each one's coverage shows, and unlike surfaces in their slab's thickness and in how fully they're ended."], "members": [{"member": "H2O", "note": "0.6 per nm²; O bonded to the surface's Ti at 2.20 Å; counted from a metastable form of the clean slab; its class is unchecked against measurements", "r²SCAN+rVV10": -1.03, "rev-vdW-DF2": -0.93, "optB88-vdW": -0.97, "RPBE": -0.56}, {"member": "MeOH", "note": "0.6 per nm²; O bonded to the surface's Ti at 2.16 Å; counted from a metastable form of the clean slab; its class is unchecked against measurements", "r²SCAN+rVV10": -1.18, "rev-vdW-DF2": -1.09, "RPBE": -0.57}, {"member": "EtOH", "note": "0.6 per nm²; O bonded to the surface's Ti at 2.13 Å; counted from a metastable form of the clean slab; its class is unchecked against measurements", "r²SCAN+rVV10": -1.24, "rev-vdW-DF2": -1.15}, {"member": "iPrOH", "note": "0.6 per nm²; O bonded to the surface's Ti at 2.12 Å; counted from a metastable form of the clean slab; its class is unchecked against measurements", "r²SCAN+rVV10": -1.31, "rev-vdW-DF2": -1.23}, {"member": "tBuOH", "note": "0.6 per nm²; O bonded to the surface's Ti at 2.15 Å; counted from a metastable form of the clean slab; its class is unchecked against measurements", "r²SCAN+rVV10": -1.28, "rev-vdW-DF2": -1.2}, {"member": "phenol", "note": "0.6 per nm²; O bonded to the surface's Ti at 2.19 Å; counted from a metastable form of the clean slab; its class is unchecked against measurements", "r²SCAN+rVV10": -1.37, "rev-vdW-DF2": -1.33, "optB88-vdW": -1.32}], "agreement": {"margin": 0.05, "all methods": {"on_each_member's_sign": {"agree": 6, "disagree": 0}, "on_each_pair's_order": {"agree": 12, "disagree": 0, "too_close_to_tell": 3}}, "rev-vdW-DF2 against r²SCAN+rVV10": {"on_each_member's_sign": {"agree": 6, "disagree": 0}, "on_each_pair's_order": {"agree": 13, "disagree": 0, "too_close_to_tell": 2}, "mean_difference": 0.08, "mean_absolute_difference_as_percent_of_the_mean_size": 6.5, "mean_absolute_difference_in_changes_between_members_as_percent_of_their_mean_size": 16.0}, "optB88-vdW against r²SCAN+rVV10": {"on_each_member's_sign": {"agree": 2, "disagree": 0}, "on_each_pair's_order": {"agree": 1, "disagree": 0}, "mean_difference": 0.055, "mean_absolute_difference_as_percent_of_the_mean_size": 4.6, "mean_absolute_difference_in_changes_between_members_as_percent_of_their_mean_size": 2.9}, "RPBE against r²SCAN+rVV10": {"on_each_member's_sign": {"agree": 2, "disagree": 0}, "on_each_pair's_order": {"agree": 0, "disagree": 0, "too_close_to_tell": 1}, "mean_difference": 0.54, "mean_absolute_difference_as_percent_of_the_mean_size": 48.9, "mean_absolute_difference_in_changes_between_members_as_percent_of_their_mean_size": 93.3}}}]}